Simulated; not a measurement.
{"series": "Ideal strengths of zinc-blende BP", "what_changes": "the load", "about": "These values are gathered from the members' own records, and the series may have further members that aren't given here. A pair of members is compared in the methods that have both. The methods disagree on it if two put it in opposite orders, each by more than any stated margin, and it's otherwise too close to tell if one is within that margin. Signs are counted likewise. A percentage is null where the mean size is within the margin. Agreement between methods doesn't show that they're right.", "quantities": [{"quantity": "the peak stress, in GPa", "methods_and_checks": [{"for": ["tension along [1 0 0]", "tension along [1 1 0]", "tension along [1 1 1]"], "about": "The ideal strength is the first peak of the true stress against the engineering strain, along a path that keeps the cell's periodicity and the symmetry that the load leaves. It is an upper bound for a crystal with no defects, and real ones usually fail far below it. Each functional followed its own path in VASP 6.6.1 (a patched build), but any value of HSE06's is an estimate from a single point. On the cases calculated so far, the main method missed its check against published measurements, most of them taken from abstracts or at second hand: the limit in tension should be at least the strength of the best whiskers, nanowires and sheets, and was 2.4 times that at the median of 31 axes. But it was over 10% below in 5, mostly fcc metals along [1 1 0], whose measurements are themselves doubtful. Over all, the order was right in 84% of the pairs whose measurements differ by over 30%."}, {"for": ["shear on (1 1 1) along [-1 -1 2]", "shear on (1 1 1) along [1 -1 0]", "shear on (1 1 1) along [1 1 -2]"], "about": "The ideal strength is the first peak of the true stress against the engineering strain, along a path that keeps the cell's periodicity and the symmetry that the load leaves. It is an upper bound for a crystal with no defects, and real ones usually fail far below it. Each functional followed its own path in VASP 6.6.1 (a patched build), but any value of HSE06's is an estimate from a single point. On the cases calculated so far, the main method missed its check against published measurements, most of them taken from abstracts or at second hand: a crystal's lowest limit in shear differed from the stress at an indenter's first pop-in by 38% (1.9 GPa) at the median of 22 crystals, and was the higher in 12, and the order was right in 83% of the pairs whose measurements differ by over 30%."}], "members": [{"member": "tension along [1 0 0]", "note": "In r²SCAN the path becomes unstable at about 29.5% strain and 70.4 GPa, which is 97% of its highest stress, by a long elastic wave that runs along about (1, 0, 0) in x, y and z and moves the atoms along (0, 0, 1). Beyond that the crystal would leave this path. It may fail there, or turn into a less symmetric form that carries more, which wasn't followed.", "r2SCAN": 72.5, "PBEsol": 70.0, "RPBE": 65.4, "HSE06": 80.3}, {"member": "tension along [1 1 0]", "note": "In r²SCAN the path becomes unstable at about 21.5% strain and 42.9 GPa, which is 97% of its highest stress, by a soft phonon at Γ. Beyond that the crystal would leave this path. It may fail there, or turn into a less symmetric form that carries more, which wasn't followed.", "r2SCAN": 44.1, "PBEsol": 43.4, "RPBE": 40.5, "HSE06": 48.9}, {"member": "tension along [1 1 1]", "r2SCAN": 36.4, "PBEsol": 37.9, "RPBE": 33.2, "HSE06": 39.5}, {"member": "shear on (1 1 1) along [-1 -1 2]", "note": "HSE06's estimate is rough, since on its coarser k-mesh the same estimate of r²SCAN's own stress is 6% off.", "r2SCAN": 40.5, "PBEsol": 36.6, "RPBE": 36.1, "HSE06": 44.0}, {"member": "shear on (1 1 1) along [1 -1 0]", "r2SCAN": 30.5, "PBEsol": 26.8, "RPBE": 27.3, "HSE06": 32.5}, {"member": "shear on (1 1 1) along [1 1 -2]", "note": "The peak is far out, so a distortion that the path forbids may well set in much earlier.", "r2SCAN": 29.4, "PBEsol": 26.2, "RPBE": 26.4, "HSE06": 29.2}], "agreement": {"margin": 0.2, "all methods": {"on_each_member's_sign": {"agree": 6, "disagree": 0}, "on_each_pair's_order": {"agree": 14, "disagree": 1}}, "PBEsol against r2SCAN": {"on_each_member's_sign": {"agree": 6, "disagree": 0}, "on_each_pair's_order": {"agree": 14, "disagree": 1}, "mean_difference": -2.08, "mean_absolute_difference_as_percent_of_the_mean_size": 6.1, "mean_absolute_difference_in_changes_between_members_as_percent_of_their_mean_size": 14.1}, "RPBE against r2SCAN": {"on_each_member's_sign": {"agree": 6, "disagree": 0}, "on_each_pair's_order": {"agree": 15, "disagree": 0}, "mean_difference": -4.08, "mean_absolute_difference_as_percent_of_the_mean_size": 9.7, "mean_absolute_difference_in_changes_between_members_as_percent_of_their_mean_size": 9.4}, "HSE06 against r2SCAN": {"on_each_member's_sign": {"agree": 6, "disagree": 0}, "on_each_pair's_order": {"agree": 15, "disagree": 0}, "mean_difference": 3.5, "mean_absolute_difference_as_percent_of_the_mean_size": 8.4, "mean_absolute_difference_in_changes_between_members_as_percent_of_their_mean_size": 18.7}}}, {"quantity": "the strain at the peak, in per cent", "methods_and_checks": [{"for": ["tension along [1 0 0]", "tension along [1 1 0]", "tension along [1 1 1]"], "about": "The ideal strength is the first peak of the true stress against the engineering strain, along a path that keeps the cell's periodicity and the symmetry that the load leaves. It is an upper bound for a crystal with no defects, and real ones usually fail far below it. Each functional followed its own path in VASP 6.6.1 (a patched build), but any value of HSE06's is an estimate from a single point. On the cases calculated so far, the main method missed its check against published measurements, most of them taken from abstracts or at second hand: the limit in tension should be at least the strength of the best whiskers, nanowires and sheets, and was 2.4 times that at the median of 31 axes. But it was over 10% below in 5, mostly fcc metals along [1 1 0], whose measurements are themselves doubtful. Over all, the order was right in 84% of the pairs whose measurements differ by over 30%."}, {"for": ["shear on (1 1 1) along [-1 -1 2]", "shear on (1 1 1) along [1 -1 0]", "shear on (1 1 1) along [1 1 -2]"], "about": "The ideal strength is the first peak of the true stress against the engineering strain, along a path that keeps the cell's periodicity and the symmetry that the load leaves. It is an upper bound for a crystal with no defects, and real ones usually fail far below it. Each functional followed its own path in VASP 6.6.1 (a patched build), but any value of HSE06's is an estimate from a single point. On the cases calculated so far, the main method missed its check against published measurements, most of them taken from abstracts or at second hand: a crystal's lowest limit in shear differed from the stress at an indenter's first pop-in by 38% (1.9 GPa) at the median of 22 crystals, and was the higher in 12, and the order was right in 83% of the pairs whose measurements differ by over 30%."}], "members": [{"member": "tension along [1 0 0]", "note": "In r²SCAN the path becomes unstable at about 29.5% strain and 70.4 GPa, which is 97% of its highest stress, by a long elastic wave that runs along about (1, 0, 0) in x, y and z and moves the atoms along (0, 0, 1). Beyond that the crystal would leave this path. It may fail there, or turn into a less symmetric form that carries more, which wasn't followed.", "r2SCAN": 35.0, "PBEsol": 35.0, "RPBE": 35.0}, {"member": "tension along [1 1 0]", "note": "In r²SCAN the path becomes unstable at about 21.5% strain and 42.9 GPa, which is 97% of its highest stress, by a soft phonon at Γ. Beyond that the crystal would leave this path. It may fail there, or turn into a less symmetric form that carries more, which wasn't followed.", "r2SCAN": 27.5, "PBEsol": 30.0, "RPBE": 27.5}, {"member": "tension along [1 1 1]", "r2SCAN": 15.0, "PBEsol": 16.4, "RPBE": 15.0}, {"member": "shear on (1 1 1) along [-1 -1 2]", "note": "HSE06's estimate is rough, since on its coarser k-mesh the same estimate of r²SCAN's own stress is 6% off.", "r2SCAN": 26.2, "PBEsol": 25.6, "RPBE": 25.6}, {"member": "shear on (1 1 1) along [1 -1 0]", "r2SCAN": 31.5, "PBEsol": 35.0, "RPBE": 31.5}, {"member": "shear on (1 1 1) along [1 1 -2]", "note": "The peak is far out, so a distortion that the path forbids may well set in much earlier.", "r2SCAN": 42.0, "PBEsol": 49.0, "RPBE": 46.4}], "agreement": {"margin": 2.0, "all methods": {"on_each_member's_sign": {"agree": 6, "disagree": 0}, "on_each_pair's_order": {"agree": 13, "disagree": 0, "too_close_to_tell": 2}}, "PBEsol against r2SCAN": {"on_each_member's_sign": {"agree": 6, "disagree": 0}, "on_each_pair's_order": {"agree": 13, "disagree": 0, "too_close_to_tell": 2}, "mean_difference": 2.3, "mean_absolute_difference_as_percent_of_the_mean_size": 8.5, "mean_absolute_difference_in_changes_between_members_as_percent_of_their_mean_size": 30.0}, "RPBE against r2SCAN": {"on_each_member's_sign": {"agree": 6, "disagree": 0}, "on_each_pair's_order": {"agree": 14, "disagree": 0, "too_close_to_tell": 1}, "mean_difference": 0.633, "mean_absolute_difference_as_percent_of_the_mean_size": 2.8, "mean_absolute_difference_in_changes_between_members_as_percent_of_their_mean_size": 15.1}}}]}